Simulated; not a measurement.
{"formula": "NaY3F10", "space_group": "Fm-3m", "property": "electric field gradients and quadrupole couplings", "method": {"name": "r²SCAN", "program": "dft", "known_error": "In our tests on 74 crystals, 83 quadrupole couplings of various elements lay typically 10% from the measured ones, and within 25% four times in five, though small ones can be far off."}, "notes": ["The gradients are for atoms at rest. Vzz is the tensor's principal value of largest size. A site's number counts its element's sites in the structure's order.", "The remaining notes are on the crystal's structure and ground state.", "The gap of a halide in r²SCAN is typically 25 to 35% too narrow, by our tests."], "structure": {"cell": {"a": 11.485}, "sites": [["Na", "8c", 0.25, 0.25, 0.25], ["Y", "24e", 0.2597, 0, 0], ["F", "32f", 0.386, 0.386, 0.386], ["F", "48h", 0, 0.1662, 0.1662]], "relaxed_in": "r²SCAN", "starting_structure": "a guess, made by putting other elements into another crystal's structure, and relaxing or resizing it with learned potentials"}, "values": {"sites": {"Na": {"Vzz_1e21_V_per_m2": 0.0}, "Y": {"Vzz_1e21_V_per_m2": 5.17, "asymmetry": 0.0}, "F1": {"Vzz_1e21_V_per_m2": -1.02, "asymmetry": 0.0, "Vzz_axis": "along ⟨111⟩"}, "F2": {"Vzz_1e21_V_per_m2": 4.67, "asymmetry": 0.32, "Vzz_axis": "along ⟨110⟩"}}}, "ground_state": {"method": "r²SCAN", "program": "dft", "energy_above_hull_meV_per_atom": 44, "magnetic_order": "none"}, "notes_on_the_results": {"notes": ["By Löwdin's projections, F1's p orbital along the axis of Vzz holds 1.90 electrons, and the two across it 1.87 each on average; F2's p orbital along the axis of Vzz holds 1.82 electrons, and the two across it 1.90 each on average. These counts move charge from anions to cations, so they compare only between sites with like neighbours, and to about 0.03 electron. In our tests an imbalance of under 0.2 electron followed the gradient poorly."]}, "run_times": {"this_property": ["r²SCAN single point with electric field gradients (28 atoms, 5×5×5 k-mesh): 20 s on 4 vCPUs (Intel Xeon).", "r²SCAN single point (28 atoms, 5×5×5 k-mesh): 30 s on 4 vCPUs (Intel Xeon).", "Together these used 3.3 vCPU-minutes."]}}